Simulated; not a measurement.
{"subject": "a clean grain boundary", "material": "C (diamond)", "boundary": "Σ17 (530)[001] symmetric tilt boundary", "method": "Plane-wave PAW DFT in our DFT code, at 0 K, without vibrations or spin–orbit coupling. The cell is a periodic bicrystal of 132 atoms, with two equivalent boundaries about 10 Å apart. r²SCAN relaxed its atoms (to 0.01 eV/Å, from a shaken start in place of the program's test for saddles) and its third vector, with the other two held at r²SCAN's bulk lattice. The boundary's energy is the bicrystal's excess over the perfect crystal, on the same k-points in the plane. The work of separation is the energy to part one boundary into two faces in 2 times its repeat, so it has no plastic work and no larger reconstruction. The faces are as the cut leaves them, and may keep part of the boundary. They may also be rough, or rebuild within that repeat as they relax. r²SCAN relaxed the faces on a coarser mesh, and their energy is on one as fine as the bicrystal's. Wherever its k-points in the plane aren't the bicrystal's, the work counts from a further single point of the bicrystal on them. The values in HSE06 and PBEsol are single points on r²SCAN's structures, scaled evenly to each method's own bulk volume. The bicrystal's mesh has 10 k-points (8 in HSE06), a Gaussian smearing of 0.01 eV is extrapolated to none, and the smooth cutoff's middle is 450 eV in r²SCAN, 390 eV in HSE06 and 450 eV in PBEsol. The search for lower electronic states was on for these energies.", "search": "Potentials only proposed the structures. 2,169 trials, many with annealing, varied the grains' slide and the boundary's number of atoms, in one coincidence cell alone. Most ran on Tersoff's and Kumagai's potentials for silicon, scaled to this lattice, and the learned potential PET-MAD ranked the best. The first two searches, which were independent, ended on the same energy. r²SCAN relaxed 3 candidates, and this is the lowest that ended soundly, or the simplest within 0.003 J/m² plus 0.7% of it. The cut is the weaker in r²SCAN of the two weakest that the potential found in 833 trials, in the boundary's own repeat and a larger one. It tried flat and wavy cuts, and others from annealing which side each atom goes to, on a fitted count of broken bonds.", "lab_check": "Our energies of semiconductors' boundaries have no lab check, as we found no usable measurement in Si or Ge.", "our_tests": "These are of samples from all our crystals. Of 62 boundaries searched again, about three times as long and from other seeds, 4 fell by 3 to 5% in energy and no other by over 1%. In 30, grains 1.7 times as thick changed the energy by 1.3% on average (at most 6.5%), and the excess volume by 0.03 Å (10% of its mean). Relaxing 13 again, with no symmetry and the program's own tolerances and test for saddles, left 12 within 0.5%, while one grain of the other transformed. On six, VASP's r²SCAN was within 3% of our DFT code's in the work of separation, and in the energy within 4%, or 0.003 J/m² for a twin of 0.02.", "doubts": ["Its work of separation is an upper bound, as a larger repeat or a further search may find a weaker cut."], "geometry": {"relation": "The upper grain is the lower one turned by 180° about the boundary's normal.", "disorientation_deg": 28.1, "lower_grain's_directions": {"x": "[001]", "y": "[3-50]"}, "r²SCAN_lattice_constants_A": [3.56, 3.56, 3.56], "in_series": ["symmetric tilt about [001], at 61.9° (the tilt angle, which is 0° on (100))"]}, "boundary_energy_J_m2": {"r²SCAN": 3.875, "HSE06": 3.971, "PBEsol": 3.715}, "work_of_separation_J_m2": {"r²SCAN": 7.28, "HSE06": 8.02, "PBEsol": 7.81}, "agreement": "The methods agree on the sign of the boundary's energy, and span 7% of r²SCAN's value. The methods agree on the sign of the work of separation, and span 10% of r²SCAN's value.", "r²SCAN_plain_faces": {"about": "r²SCAN relaxed the perfect crystal's slab, 14 Å thick or more and in its smallest repeat, at the flat cut on this plane that the potential found weakest. Where the grains' planes differ, it's the mean of their two slabs. The work to those faces is the work of that cleaving less the boundary's energy.", "work_of_cleaving_the_perfect_crystal_J_m2": 11.75, "work_of_separation_to_those_faces_J_m2": 7.88}, "r²SCAN_form": {"about": "A bond joins atoms within 1.93 Å. An atom is disturbed if its nearest shells, of twelve or more atoms, lie, as a root mean square, over a tenth of the shortest bond from their places in either grain. A hole's radius is the distance from its middle to the nearest nucleus. Counts are for one boundary.", "excess_volume_A3_per_A2": 0.09, "repeat_in_coincidence_cells": 1, "repeat's_area_A2": 37.0, "the_boundary's_plane_is": "a glide plane", "disturbed_atoms_per_nm2": 70.4, "net_bonds_missing_per_nm2": 0.0, "bonds_cut_in_separation_per_nm2": 27.1, "shortest_distances_A": {"bicrystal": {"C–C": 1.47}, "bulk": {"C–C": 1.54}}, "roomiest_hole's_radius_A": {"bicrystal": 1.67, "bulk": 1.54}}, "r²SCAN_sites": {"about": "The 9 most disturbed of the boundary's unlike sites, and then the bulk's.", "columns": ["element", "height_over_the_boundary_A", "in_each_repeat", "bonds", "shortest_bond_A", "mean_bond_A", "voronoi_volume_A3", "bader_charge_e"], "rows": [["C", 0.0, 2, 4, 1.49, 1.55, 5.8, -0.01], ["C", 0.5, 4, 4, 1.49, 1.52, 5.5, -0.03], ["C", 1.23, 4, 4, 1.49, 1.54, 5.7, 0.02], ["C", 0.65, 4, 4, 1.49, 1.53, 5.6, 0.03], ["C", 0.83, 4, 4, 1.52, 1.62, 6.6, -0.03], ["C", 1.67, 4, 4, 1.47, 1.53, 5.4, 0.02], ["C", 2.12, 4, 4, 1.5, 1.56, 5.8, 0.01], ["C", 2.45, 4, 4, 1.54, 1.56, 5.8, -0.01], ["C", 1.89, 4, 4, 1.5, 1.55, 5.7, -0.01], ["C", "bulk", null, 4, 1.54, 1.54, 5.6, 0.0]]}, "band_edges_eV": {"about": "The bicrystal's levels are of its sampled k-points alone, which can miss their extremes by tenths of an eV, and a level within about 0.05 eV of an edge can't be told from it. The grains' edges are the perfect crystal's, aligned by the potentials at the atoms in their middles, and where the grains differ, the edge nearer to midgap is taken, and their offset alone narrows the cell's gap. A level beyond its edge, or a gap wider than the crystal's, comes from that sampling or the thin grains, and means only that no level was found in the gap there.", "r²SCAN": {"gap": 3.85, "the_perfect_crystal's_gap": 4.36, "highest_filled_level_over_the_valence_edge": -0.17, "lowest_empty_level_over_the_conduction_edge": -0.69}, "HSE06": {"gap": 4.85, "the_perfect_crystal's_gap": 5.36, "highest_filled_level_over_the_valence_edge": -0.18, "lowest_empty_level_over_the_conduction_edge": -0.69}, "PBEsol": {"gap": 3.53, "the_perfect_crystal's_gap": 4.04, "highest_filled_level_over_the_valence_edge": -0.16, "lowest_empty_level_over_the_conduction_edge": -0.67}}, "r²SCAN_other_forms": [{"repeat_in_coincidence_cells": 1, "boundary_energy_J_m2": 4.008, "excess_volume_A3_per_A2": 0.07}, {"repeat_in_coincidence_cells": 1, "boundary_energy_J_m2": 4.043, "excess_volume_A3_per_A2": 0.08}], "r²SCAN_structure": {"about": "The relaxed bicrystal, in Cartesian Å. One boundary lies at z = 10.16, and the other at about 0.", "cell": [[3.56, 0.0, 0.0], [0.0, 10.379, 0.0], [0.0, 0.0, 20.32]], "atoms": ["C 2.67 8.71 0.00", "C 2.67 3.52 0.00", "C 0.34 9.62 0.50", "C 1.44 4.43 0.50", "C 3.10 0.49 0.65", "C 2.24 5.68 0.65", "C 1.31 6.86 0.83", "C 0.47 1.68 0.83", "C 3.24 2.90 1.23", "C 2.10 8.09 1.23", "C 0.55 4.10 1.67", "C 1.23 9.29 1.67", "C 3.14 5.35 1.89", "C 2.20 0.16 1.89", "C 0.43 6.57 2.12", "C 1.35 1.38 2.12", "C 2.26 2.59 2.45", "C 3.08 7.78 2.45", "C 0.40 9.00 2.84", "C 1.38 3.81 2.84", "C 3.09 10.23 3.11", "C 2.25 5.04 3.11", "C 1.34 6.26 3.38", "C 0.44 1.07 3.38", "C 3.13 2.29 3.69", "C 2.21 7.48 3.69", "C 1.31 8.69 4.03", "C 0.47 3.50 4.03", "C 3.14 4.73 4.33", "C 2.20 9.92 4.33", "C 1.32 0.77 4.61", "C 0.46 5.96 4.61", "C 3.12 7.18 4.91", "C 2.22 1.99 4.91", "C 0.44 8.39 5.25", "C 1.34 3.20 5.25", "C 2.24 4.42 5.55", "C 3.10 9.61 5.55", "C 0.42 0.46 5.83", "C 1.36 5.65 5.83", "C 2.25 6.88 6.13", "C 3.09 1.69 6.13", "C 1.35 8.09 6.47", "C 0.43 2.90 6.47", "C 2.22 9.30 6.78", "C 3.12 4.11 6.78", "C 0.47 5.34 7.05", "C 1.31 0.15 7.05", "C 3.16 6.57 7.32", "C 2.18 1.38 7.32", "C 1.30 2.60 7.71", "C 0.48 7.79 7.71", "C 2.21 3.81 8.04", "C 3.13 9.00 8.04", "C 1.36 5.03 8.27", "C 0.42 10.22 8.27", "C 3.01 1.09 8.49", "C 2.33 6.28 8.49", "C 1.46 7.48 8.93", "C 0.32 2.29 8.93", "C 2.25 8.70 9.33", "C 3.09 3.51 9.33", "C 1.32 9.89 9.51", "C 0.46 4.70 9.51", "C 3.22 5.95 9.66", "C 2.12 0.76 9.66", "C 0.89 1.67 10.16", "C 0.89 6.86 10.16", "C 3.22 0.76 10.66", "C 2.12 5.95 10.66", "C 1.32 4.70 10.81", "C 0.46 9.89 10.81", "C 2.25 3.51 10.99", "C 3.09 8.70 10.99", "C 0.32 7.48 11.39", "C 1.46 2.29 11.39", "C 3.01 6.28 11.83", "C 2.33 1.09 11.83", "C 0.42 5.03 12.05", "C 1.36 10.22 12.05", "C 3.13 3.81 12.28", "C 2.21 9.00 12.28", "C 1.30 7.79 12.61", "C 0.48 2.60 12.61", "C 3.16 1.38 13.00", "C 2.18 6.57 13.00", "C 0.47 0.15 13.27", "C 1.31 5.34 13.27", "C 2.22 4.11 13.54", "C 3.12 9.30 13.54", "C 0.43 8.09 13.85", "C 1.35 2.90 13.85", "C 2.25 1.69 14.19", "C 3.09 6.88 14.19", "C 0.42 5.65 14.49", "C 1.36 0.46 14.49", "C 2.24 9.61 14.77", "C 3.10 4.42 14.77", "C 0.44 3.20 15.07", "C 1.34 8.39 15.07", "C 3.12 1.99 15.41", "C 2.22 7.18 15.41", "C 1.32 5.96 15.71", "C 0.46 0.77 15.71", "C 3.14 9.92 15.99", "C 2.20 4.73 15.99", "C 1.31 3.50 16.29", "C 0.47 8.69 16.29", "C 2.21 2.29 16.63", "C 3.13 7.48 16.63", "C 1.34 1.07 16.94", "C 0.44 6.26 16.94", "C 3.09 5.04 17.21", "C 2.25 10.23 17.21", "C 0.40 3.81 17.48", "C 1.38 9.00 17.48", "C 2.26 7.78 17.87", "C 3.08 2.59 17.87", "C 1.35 6.57 18.20", "C 0.43 1.38 18.20", "C 2.20 5.35 18.43", "C 3.14 0.16 18.43", "C 0.55 9.29 18.65", "C 1.23 4.10 18.65", "C 2.10 2.90 19.09", "C 3.24 8.09 19.09", "C 0.47 6.86 19.49", "C 1.31 1.68 19.49", "C 2.24 0.49 19.67", "C 3.10 5.68 19.67", "C 0.34 4.43 19.82", "C 1.44 9.62 19.82"]}, "notes_on_the_results": {"doubts": ["In r²SCAN, HSE06 and PBEsol the cleaved cell is spin-polarised."]}, "run_times": ["search for the boundary's low forms, on Tersoff's potential for silicon (in LAMMPS) and the learned potential PET-MAD: 1,470 s on 16 vCPUs (AMD EPYC).", "search for the boundary's low forms, on Kumagai's potential for silicon (in LAMMPS) and the learned potential PET-MAD: 1,332 s on 16 vCPUs (AMD EPYC).", "r²SCAN relaxation of the bulk, in our DFT code (2 atoms): 4 s on 16 vCPUs (AMD EPYC).", "r²SCAN relaxation of one form of the boundary, with single points of it and of the perfect crystal, in our DFT code, 3 runs (128 to 132 atoms): 49 to 90 s each on 16 vCPUs (AMD EPYC, Intel Xeon).", "r²SCAN single points of the bicrystal and the perfect crystal, in our DFT code, 3 runs (128 to 132 atoms): 50 to 74 s each on 16 vCPUs (AMD EPYC, Intel Xeon).", "search for the weakest cut, on the learned potential PET-MAD, 2 runs (132 to 264 atoms): 97 to 304 s each on 16 vCPUs (Intel Xeon).", "r²SCAN relaxation and single point of the cleaved cell, in our DFT code, 3 runs (92 to 132 atoms): 721 to 1,111 s each on 16 vCPUs (Intel Xeon).", "search for the weakest cut, by annealing on broken bonds and then on the learned potential PET-MAD, 2 runs (132 to 264 atoms): 232 to 748 s each on 16 vCPUs (AMD EPYC).", "r²SCAN relaxation and single point of the cleaved cell, in our DFT code, 2 runs (264 atoms): 110 to 126 s each on one H100.", "r²SCAN single point of the bicrystal, on the k-points of its wider cleaved cell, in our DFT code (132 atoms): 9 s on one H100.", "HSE06 relaxation of the bulk, in our DFT code (2 atoms): 16 s on 16 vCPUs (AMD EPYC).", "HSE06 single points of the bicrystal and the perfect crystal, in our DFT code (132 atoms): 26 s on one H100.", "HSE06 single point of the cleaved cell, in our DFT code (264 atoms): 149 s on one H100.", "PBEsol relaxation of the bulk, in our DFT code (2 atoms): 5 s on 16 vCPUs (AMD EPYC).", "PBEsol single points of the bicrystal and the perfect crystal, in our DFT code (132 atoms): 52 s on 16 vCPUs (Intel Xeon).", "PBEsol single point of the cleaved cell, in our DFT code (264 atoms): 45 s on one H100.", "PBEsol single point of the bicrystal, on the k-points of its wider cleaved cell, in our DFT code (132 atoms): 15 s on one H100.", "search for the perfect crystal's weakest flat cut, on the learned potential PET-MAD (92 atoms): 30 s on 8 vCPUs (AMD EPYC)."]}